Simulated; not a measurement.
{"formula": "CaAl4S7", "space_group": "Pmn2_1", "property": "elastic stiffness", "method": {"name": "r²SCAN, from the stresses under strains of about 1% with the atoms relaxed, at 0 K", "program": "dft", "known_error": "In our tests of r²SCAN on semiconductors and insulators without moments, the bulk modulus was typically 6% from the measured one (167 crystals), and the shear modulus 4%, mostly too high (57)."}, "notes": ["The constants are the independent ones, in Voigt's notation, with x along a and y in the plane of a and b.", "The first three moduli are a polycrystal's, as Hill's means of Reuss's and Voigt's bounds, and they give the sound speeds and the Debye temperature. The hydrostatic bulk modulus is a single crystal's, in the limit of zero pressure. The minimum conductivity is Cahill's estimate of what vibrations alone would carry in the same solid fully disordered, at high temperature, and isn't the crystal's.", "An elastically stable crystal can still have unstable vibrations.", "The remaining notes are on the crystal's structure and ground state.", "The gap in r²SCAN is typically 20 to 30% too narrow, by our tests."], "structure": {"cell": {"a": 15.119, "b": 6.263, "c": 6.065}, "sites": [["Ca", "2a", 0, 0.0793, 0], ["Al", "4b", 0.1203, 0.6522, 0.2228], ["Al", "4b", 0.2493, 0.8352, 0.7341], ["S", "2a", 0, 0.812, 0.3603], ["S", "4b", 0.1184, 0.7286, 0.8612], ["S", "4b", 0.1191, 0.3064, 0.3114], ["S", "4b", 0.2448, 0.8176, 0.3543]], "relaxed_in": "r²SCAN", "starting_structure": "a guess, made by putting other elements into another crystal's structure, and relaxing or resizing it with learned potentials"}, "values": {"bulk_modulus_GPa": 21.9, "shear_modulus_GPa": 17.9, "young_modulus_GPa": 42.2, "poisson_ratio": 0.18, "elastically_stable": true, "elastic_constants_GPa": {"C11": 51.6, "C12": 12.7, "C13": 6.4, "C22": 57.9, "C23": -0.1, "C33": 51.0, "C44": 12.8, "C55": 15.1, "C66": 17.3}, "density_g_per_cm3": 2.15, "hydrostatic_bulk_modulus_GPa": 21.8, "bulk_modulus_bounds_GPa": [21.8, 22.1], "shear_modulus_bounds_GPa": [17.3, 18.5], "universal_anisotropy_index": 0.36, "bulk_over_shear_modulus": 1.23, "young_moduli_along_x_y_z_GPa": [48.0, 54.7, 50.2], "linear_compressibilities_along_x_y_z_per_TPa": [13.6, 14.3, 17.9], "longitudinal_sound_speed_km_per_s": 4.61, "transverse_sound_speed_km_per_s": 2.88, "mean_sound_speed_km_per_s": 3.17, "debye_temperature_K": 328, "minimum_lattice_thermal_conductivity_W_per_m_K": 0.69}, "ground_state": {"method": "r²SCAN", "program": "dft", "energy_above_hull_meV_per_atom": 53, "magnetic_order": "none"}, "run_times": {"this_property": ["r²SCAN relaxation in a fixed cell for the elastic constants, 7 runs (24 atoms, 32 k-points): from 15 s (3 steps) to 34 s (5 steps) on 16 vCPUs (AMD EPYC), summing to 3.0 min."]}}